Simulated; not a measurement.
{"series": "Local modes of an interstitial Li paired with another defect, in wurtzite ZnO", "what_changes": "the partner, with the pair's charge", "about": "These values are gathered from the members' own records, and the series may have further members that aren't given here. A pair of members is compared in the methods that have both. The methods disagree on it if two put it in opposite orders, each by more than any stated margin, and it's otherwise too close to tell if one is within that margin. Signs are counted likewise. A percentage is null where the mean size is within the margin. Agreement between methods doesn't show that they're right.", "quantities": [{"quantity": "the harmonic wavenumber of the highest local vibrational mode of the defect's light atoms and their neighbours, in cm⁻¹", "methods_and_checks": ["Plane-wave PAW DFT in VASP, by finite displacements, in cells of 64 to 224 sites. Each method relaxes the defect itself, on one fixed lattice. A mode counts as local only outside the host's phonon bands, so a defect with none may still vibrate faster than one whose mode lies in a gap between them. Another method's value is for the mode that is highest in r²SCAN, though it may not be that method's own highest. It's r²SCAN's value times their ratio, which may be from a smaller cell or fewer k-points. A small v is a vacancy. For modes of heavier atoms, r²SCAN passed a check against 45 measured lines in semiconductors, with none in an oxide. It found no mode for one. Its harmonic values of the rest were 2.0% off on average and 9% at worst, and its changes between defects in one host were 8% off, with the right sign in 269 of the 270 that were over 3%. HSE06 was about 2% off, and PBEsol and RPBE 3 to 4% too low."], "members": [{"member": "Na_Zn–Li_i(0)", "note": "In r²SCAN it lies 14% above the host's phonon bands. The light atom with the largest share is Li (62%), which is nearest to O at 1.86 Å and O at 1.86 Å. Its form may be metastable in r²SCAN.", "r²SCAN": 666.0, "HSE06": 666.0, "PBEsol": 637.0, "RPBE": 650.0}, {"member": "Mg_Zn–Li_i(+1)", "note": "In r²SCAN it lies 2% above the host's phonon bands, but so near them that the longest longitudinal optical waves, which the cell lacks, may reach it. The light atom with the largest share is Li (34%), which is nearest to O at 1.92 Å and O at 1.92 Å.", "r²SCAN": 595.0, "HSE06": 607.0, "PBEsol": 576.0, "RPBE": 583.0}, {"member": "Cu_Zn–Li_i(+1)", "note": "In r²SCAN it lies 5% above the host's phonon bands, but so near them that the longest longitudinal optical waves, which the cell lacks, may reach it. The light atom with the largest share is Li (38%), which is nearest to O at 1.88 Å and O at 2.00 Å.", "r²SCAN": 612.0, "HSE06": 620.0, "PBEsol": 595.0, "RPBE": 597.0}, {"member": "Cu_Zn–Li_i(0)", "note": "In r²SCAN it lies 15% above the host's phonon bands. It's mostly a motion of the atoms about the light ones.", "r²SCAN": 673.0, "HSE06": 674.0, "PBEsol": 668.0, "RPBE": 651.0}, {"member": "Ag_Zn–Li_i(+1)", "note": "In r²SCAN it lies 20% above the host's phonon bands. The light atom with the largest share is Li (71%), which is nearest to O at 1.84 Å and O at 1.84 Å.", "r²SCAN": 701.0, "HSE06": 691.0, "PBEsol": 681.0, "RPBE": 684.0}, {"member": "Ag_Zn–Li_i(0)", "note": "In r²SCAN it lies 27% above the host's phonon bands. The light atom with the largest share is Li (72%), which is nearest to O at 1.82 Å and O at 1.83 Å.", "r²SCAN": 742.0, "HSE06": 724.0, "PBEsol": 725.0, "RPBE": 732.0}], "agreement": {"margin": 10.0, "all methods": {"on_each_member's_sign": {"agree": 6, "disagree": 0}, "on_each_pair's_order": {"agree": 14, "disagree": 0, "too_close_to_tell": 1}}, "HSE06 against r²SCAN": {"on_each_member's_sign": {"agree": 6, "disagree": 0}, "on_each_pair's_order": {"agree": 14, "disagree": 0, "too_close_to_tell": 1}, "mean_difference": -1.17, "mean_absolute_difference_as_percent_of_the_mean_size": 1.2, "mean_absolute_difference_in_changes_between_members_as_percent_of_their_mean_size": 20.3}, "PBEsol against r²SCAN": {"on_each_member's_sign": {"agree": 6, "disagree": 0}, "on_each_pair's_order": {"agree": 14, "disagree": 0, "too_close_to_tell": 1}, "mean_difference": -17.8, "mean_absolute_difference_as_percent_of_the_mean_size": 2.7, "mean_absolute_difference_in_changes_between_members_as_percent_of_their_mean_size": 13.0}, "RPBE against r²SCAN": {"on_each_member's_sign": {"agree": 6, "disagree": 0}, "on_each_pair's_order": {"agree": 14, "disagree": 0, "too_close_to_tell": 1}, "mean_difference": -15.3, "mean_absolute_difference_as_percent_of_the_mean_size": 2.3, "mean_absolute_difference_in_changes_between_members_as_percent_of_their_mean_size": 7.5}}}]}